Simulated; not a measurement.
{"formula": "KSrF3", "space_group": "Pnma", "property": "Bader charges", "method": {"name": "r²SCAN, with Bader's analysis of the density", "program": "our DFT code", "known_error": "In our tests on over 100 crystals, our DFT code's and VASP's mean charges of an element differed by 0.01 e in the median, and by about 0.3 e at most, in perchlorates, where our DFT code's match a calculation with all the electrons."}, "notes": ["A Bader charge is not an oxidation state: in a salt it's usually smaller, and in an alloy it also counts how the atoms share the space.", "Our own script averages the atoms' charges, and gives any maximum of the density on a bond between two like atoms of a non-metal or metalloid to those atoms.", "The remaining notes are on the crystal's structure and ground state.", "The gap of a halide in r²SCAN is typically 25 to 35% too narrow, by our tests."], "structure": {"cell": {"a": 6.573, "b": 9.043, "c": 6.351}, "sites": [["K", "4c", 0.0546, 0.25, 0.4804], ["Sr", "4a", 0, 0, 0], ["F", "4c", 0.443, 0.25, 0.6203], ["F", "8d", 0.2041, 0.5655, 0.701]], "relaxed_in": "r²SCAN", "starting_structure": "a guess, made by putting other elements into another crystal's structure, and relaxing or resizing it with learned potentials"}, "values": {"mean_charges_e": {"K": 0.89, "Sr": 1.7, "F": -0.86}, "mean_basin_volumes_Å3": {"K": 20.4, "Sr": 17.1, "F": 18.9}}, "ground_state": {"method": "r²SCAN", "program": "our DFT code", "energy_above_hull_meV_per_atom": 63, "magnetic_order": "none"}, "run_times": {"this_property": ["Our DFT code, r²SCAN single point with Bader charges (20 atoms, 96 k-points): 27 s on 4 vCPUs (Intel Xeon)."]}}